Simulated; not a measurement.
{"formula": "Sr2Sb2O5", "space_group": "Pnma", "property": "effective masses", "method": {"name": "r²SCAN without spin–orbit coupling or phonons, as the bare bands' conductivity masses, averaged over each edge's carriers at 300 K", "program": "The DFT code and BoltzTraP2 26.3.1", "known_error": "In our tests against HSE06 with spin–orbit coupling, r²SCAN's mean masses were 8% off for the electrons of 12 semiconductors and 13% off for the holes of nine, which were mostly too light."}, "notes": ["A carrier's mass is the harmonic mean over directions.", "The distance to the next band is the least at one k-point, among the states within 0.1 eV of the edge.", "Coordinates of k are in the reciprocal axes of the conventional cell.", "The remaining notes are on the crystal's structure and ground state.", "The gap in r²SCAN is typically 20 to 30% too narrow, by our tests."], "values": {"electron_mass_mₑ": 0.58, "electron_masses_by_direction_mₑ": {"along c": 0.24, "along b": 1.1, "along a": 7.3}, "electron_density_of_states_mass_mₑ": 1.7, "effective_density_of_conduction_states_at_300_K_per_cm3": 5.8e+19, "conduction_bottom_at": "near k = (0, 0.3, 0)", "distance_to_the_next_conduction_band_eV": 0.0, "hole_mass_mₑ": 0.93, "hole_masses_by_direction_mₑ": {"along c": 0.36, "along b": 2.2, "along a": 24}, "hole_density_of_states_mass_mₑ": 2.1, "effective_density_of_valence_states_at_300_K_per_cm3": 7.6e+19, "valence_top_at": "Γ", "distance_to_the_next_valence_band_eV": 0.0}, "structure": {"cell": {"a": 14.174, "b": 6.091, "c": 7.637}, "sites": [["Sr", "4c", 0.0616, 0.25, 0.1245], ["Sr", "4c", 0.0702, 0.25, 0.6261], ["Sb", "4c", 0.3154, 0.25, 0.3777], ["Sb", "4c", 0.3207, 0.25, 0.8765], ["O", "4c", 0.2724, 0.25, 0.6286], ["O", "8d", 0.0864, 0.5181, 0.3693], ["O", "8d", 0.0915, 0.5183, 0.8806]], "relaxed_in": "r²SCAN", "starting_structure": "a guess, made by putting other elements into another crystal's structure, and relaxing or resizing it with learned potentials"}, "ground_state": {"method": "r²SCAN", "program": "dft", "energy_above_hull_meV_per_atom": 0, "magnetic_order": "none"}, "run_times": {"this_property": ["r²SCAN single point with band energies, 6 runs (36 atoms, 18 k-points): from 19 s (bands at 24 k-points) to 91 s (bands at 320 k-points) on 16 vCPUs (AMD EPYC), summing to 5.5 min.", "BoltzTraP2, band interpolation and Boltzmann transport (36 atoms, 8 bands, 575 irreducible k-points): 12 s on 4 vCPUs (AMD EPYC).", "Together these used 89 vCPU-minutes."]}}